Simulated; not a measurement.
{"property": "energy of slip along a plane", "host": "GaN", "host_structure": "wurtzite", "slip": "slip by 1/3[-1 2 -1 0] on (1 0 -1 0)", "series": ["The slip by 1/3[-1 2 -1 0] on (1 0 -1 0) in wurtzite crystals", "Slip in wurtzite GaN"], "definition": "It's the generalised stacking-fault energy: the excess over the perfect crystal, for each unit of area, as the crystal above a plane slips on that below. Its highest value is the unstable fault energy, and isn't a dislocation's Peierls barrier. On the straight path the atoms and the cell relax only along the normal. Its second half mirrors its first. No atom relaxes along the vector, and the plane keeps its smallest cell, so a lower route may exist. Where the plane has unlike gaps between its layers of atoms, the curve is for one of them, which the structure shows.", "method": "r²SCAN, with plane waves and PAW, in a leaning periodic cell of 32 atoms with no vacuum, and one slip plane in its 22 Å. The learned potential PET-MAD mapped 121 shifts, up to 1.1 Å to either side of the straight path. It found no route over 4% lower, and r²SCAN's top fell by under 2% when it was shaken and freed sideways. The plane waves faded out smoothly about a cutoff of 510 eV, with Gaussian smearing of 0.05 eV, and energies are taken to zero width. It was relaxed on 9×5×1 (generalised) k-points, and its energy is on 14×9×1. The DFT code's search for lower electronic states ran on each final structure, and included magnetic ones. HSE06, PBEsol and LDA repeated the highest points as single points on r²SCAN's structures, at 480, 480 and 480 eV. The structures were scaled by 1.000 for PBEsol and 0.991 for LDA, which brings the pure host to that functional's own volume. HSE06 took the coarser mesh, and its energies add r²SCAN's change from that to the finer one. There is no spin–orbit coupling, and no vibration or temperature. Neighbours are listed out to 2.37 Å, or to 1.22 times the nearest one's distance if that is more.", "known_errors": "The energy of slip hasn't been checked against measurements. Cells half as long again moved six curves' tops by 0.3% on average. A search on a wider grid, with about four times the points, found no lower unbroken path for any of 20 curves drawn at random.", "geometry_r2SCAN": {"vector_in_the_printed_cells_ang": [-3.184, 0.0, 0.0], "its_length_ang": 3.184, "gap_between_the_atomic_planes_ang": 1.838}, "straight_path": {"highest_energy_mJ_per_m2": {"r2SCAN": 2539, "HSE06": 2599, "PBEsol": 2369, "LDA": 2503}, "agreement": "The methods agree on the sign. They span 230, or 9% of their mean size.", "its_share_of_the_vector": 0.5, "steepest_slope_r2SCAN_GPa": 26.19, "curve_r2SCAN": {"share_of_the_vector": [0.083, 0.167, 0.25, 0.333, 0.417, 0.5], "energy_mJ_per_m2": [130, 513, 1108, 1792, 2338, 2539], "restoring_stress_GPa": [9.77, 18.87, 25.26, 24.84, 14.86, 0.0], "expansion_along_the_normal_ang": [0.0, 0.02, 0.05, 0.1, 0.16, 0.18], "gap_on_the_mesh_eV": [2.72, 2.6, 2.45, 2.29, 2.17, 2.13], "shortest_distance_across_the_plane_ang": ["Ga–N 1.96", "Ga–N 1.99", "Ga–N 2.07", "N–Ga 2.20", "Ga–N 2.39", "Ga–N 2.57"]}, "at_the_highest_point_r2SCAN": {"on_the_coarser_mesh_mJ_per_m2": 2540, "nearest_inequivalent_atoms": [{"element": "Ga", "height_ang": -1.95, "neighbours_ang": "2 N at 1.956, 2 N at 1.980", "bader_charge_e": 1.64}, {"element": "N", "height_ang": -0.96, "neighbours_ang": "1 Ga at 1.955, 2 Ga at 1.980", "bader_charge_e": -1.64}, {"element": "N", "height_ang": 0.88, "neighbours_ang": "1 Ga at 1.955, 2 Ga at 1.980", "bader_charge_e": -1.64}, {"element": "Ga", "height_ang": 0.96, "neighbours_ang": "3 N at 1.958", "bader_charge_e": 1.63}, {"element": "Ga", "height_ang": 1.87, "neighbours_ang": "2 N at 1.956, 2 N at 1.980", "bader_charge_e": 1.64}, {"element": "N", "height_ang": 1.91, "neighbours_ang": "1 Ga at 1.943, 1 Ga at 1.954, 2 Ga at 1.959", "bader_charge_e": -1.63}], "cell_ang": [[3.184, 0.0, 0.0], [0.0, 5.184, 0.0], [-1.592, 0.0, 22.241]], "atoms_ang": ["Ga 0.000 0.000 0.829", "N 0.000 3.230 0.826", "Ga 1.592 2.592 1.744", "N 1.592 0.638 1.749", "Ga 1.592 0.000 3.588", "N 1.592 3.230 3.582", "Ga 0.000 2.592 4.499", "N 0.000 0.638 4.508", "Ga 0.000 0.000 6.350", "N 0.000 3.230 6.335", "Ga 1.592 2.592 7.249", "N 1.592 0.638 7.271", "Ga 1.592 0.000 9.121", "N 1.592 3.230 9.084", "Ga 0.000 2.592 10.031", "N 0.000 0.638 10.110", "Ga 1.592 0.000 12.026", "N 1.592 3.230 11.947", "Ga 0.000 2.592 12.937", "N 0.000 0.638 12.973", "Ga 0.000 0.000 14.808", "N 0.000 3.230 14.786", "Ga 1.592 2.592 15.708", "N 1.592 0.638 15.722", "Ga 1.592 0.000 17.558", "N 1.592 3.230 17.549", "Ga 0.000 2.592 18.469", "N 0.000 0.638 18.476", "Ga 0.000 0.000 20.313", "N 0.000 3.230 20.309", "Ga 1.592 2.592 21.228", "N 1.592 0.638 21.232"]}}, "perfect_crystal_r2SCAN": {"space_group": "P6_3mc (186)", "unstrained_cell_to_which_the_indices_refer": {"a_ang": 3.184, "b_ang": 3.184, "c_ang": 5.184, "alpha": 90.0, "beta": 90.0, "gamma": 120.0}, "bulk_modulus_at_fixed_shape_and_sites_GPa": 197, "unstrained_gap_eV": 2.37, "atoms": [{"element": "Ga", "neighbours_ang": "3 N at 1.946, 1 N at 1.953", "bader_charge_e": 1.67}, {"element": "N", "neighbours_ang": "3 Ga at 1.946, 1 Ga at 1.953", "bader_charge_e": -1.67}]}, "run_times": ["r²SCAN relaxation of the perfect crystal, in the DFT code (4 atoms): 12 s on 8 vCPUs (AMD EPYC).", "a search of paths of slip on the learned potential PET-MAD (20 atoms): 25 s on 16 vCPUs (AMD EPYC).", "r²SCAN single points of the perfect crystal, in the DFT code (32 atoms): 40 s on 8 vCPUs (AMD EPYC).", "r²SCAN relaxations and single points along a slip, in the DFT code, 7 runs (32 atoms): 50 to 107 s each on 16 vCPUs (AMD EPYC).", "HSE06 single points on r²SCAN's structures, in the DFT code (32 atoms): 18 s on one H200.", "PBEsol search for the perfect crystal's volume, in the DFT code (4 atoms): 4 s on 8 vCPUs (AMD EPYC).", "PBEsol single points on r²SCAN's structures, in the DFT code (32 atoms): 42 s on 16 vCPUs (AMD EPYC).", "LDA search for the perfect crystal's volume, in the DFT code (4 atoms): 4 s on 8 vCPUs (AMD EPYC).", "LDA single points on r²SCAN's structures, in the DFT code (32 atoms): 37 s on 16 vCPUs (AMD EPYC)."]}